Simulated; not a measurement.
{"film": "amorphous In–Sn oxide (In:Sn = 9:1)", "defect": "one H in an oxygen vacancy", "series": "Single H atoms in oxygen vacancies in amorphous In–Sn oxide (In:Sn = 9:1), from site to site", "method": "Plane-wave PAW DFT in our DFT code, at the one k-point (¼, ¼, ¼) and at the film's own fixed lattice. r²SCAN found the structures, with the middle of a smooth cutoff at 330 eV in the searches and then at 540 eV. HSE06, DD-PBE0 and HISS are single points at those structures, at 510 eV. DD-PBE0 has 1/ε∞ = 0.242 of exact exchange, by the film's calculated ε∞, and HISS is a double range-separated hybrid. An even number of electrons was relaxed without spin, and then tested for a lower magnetic state in r²SCAN, but in the hybrids only at saddles with a narrow gap. \"HSE06, relaxed\" is no single point, but has each structure converged again in HSE06. At each charge DFT relaxed starting structures about the site, and for a full shell that stayed there a learned potential proposed more. The lowest form at the site was taken, which needn't be the lowest in the cell. Where hops were searched, it then settled, step by step, into any lower minimum that it reaches with its electrons kept, either over less than 0.2 eV or, if that minimum is no hop away, by a way no higher than its lowest hop. Values are for the settled form unless they say otherwise. Only forms with the H on metal were searched, and a hydroxyl beside trapped electrons may lie lower, as one did by 1.1 eV in r²SCAN in a cell of amorphous SnO₂. Further electrons count as the defect's if a metal within 4.2 Å of the H has a good share of them, so their trap may be a new bond beside it. Some starts at −1 moved metals, an O or the H by 1 to 3 Å to make room for one, and how fast such a form arises is unknown. The learned potential followed up only the first round of those starts, and only where that gave a new or lower form. A hop moves an O or H by over 1.5 Å to another site, or changes what an H is bonded to. It keeps any trapped electrons at every minimum and saddle on its way, and in r²SCAN has a barrier back of at least 0.15 eV. Its barrier is r²SCAN's highest saddle over the start, with no zero-point energy or correction for images. Where it has several, those within 0.1 eV of that one were tested too, and some lower ones, as where its prefactor is large. Its rate adds the waiting time over any of them that lengthens the wait by a quarter or more in some method. An untested one may still be the slowest. A rate is along that one way, and counts no time in any minimum but the start. A hop's end may fall further. A single hop may be undone, so these aren't the activation energies of diffusion. Climbing-image nudged elastic bands (NEBs) ran towards the likeliest neighbouring minima. A saddle was sought at each hump, and any that converged was relaxed down both sides, until saddles, or NEBs with no hump, joined the two ends, or a few rounds had run. The lowest hops found are given, with each sort of end in turn. Rates are from harmonic transition-state theory with quantum modes and no thermal expansion, times Skodje and Truhlar's tunnelling factor for a parabolic barrier. A prefactor is one saddle's rate divided by exp(−barrier/kT), so it includes the zero-point energy, which the barrier leaves out. Every method's rate has r²SCAN's prefactor, in which any other mode within 15 cm⁻¹ of zero counts as 15. The modes are the whole cell's, at the lower cutoff. Structures and charges are r²SCAN's. A metal counts as bonded to O and to H within 2.65 and 2.45 Å for In and 2.6 and 2.35 Å for Sn. A bond to O is broken or made if it passes that by 0.15 Å on both sides. Coordinates are in Å from the O, the vacant site, the H or the middle of two H.", "film's_making": "The film is modelled by 6 cubic and periodic cells of 153 atoms, with no surface and no hydrogen of their own. They're fully oxidised (In at +3, Sn at +4), so no cation dopes them, and they have no carriers. A learned potential cooled each from a melt, at 30 K/ps from 1,900 to 700 K, at no pressure. Its cations began mixed at random, and cells so small can't show whether they would separate. 6 more of this film's cells were dropped for beginning to crystallise. r²SCAN relaxed the cells to zero pressure, though a cube keeps a shear stress, mostly of 1 to 2 GPa, and aged them: it put a vacancy (neutral, and +2) or a proton at each O, or a hydride beside each metal atom, relaxed, undid that and relaxed again, and kept forms that were over 0.04 eV lower with no O–O or metal–metal bond. A wider search can still find lower ones. A sputtered or ALD film isn't made so, and its structure may differ.", "known_errors": "A random sample of defects was repeated, across some tens of amorphous oxides of In or Sn with various other cations. At the same structures, 55 r²SCAN barriers differed in VASP by 0.04 eV (root mean square; 5% of their mean). Against the RPA at the same structures, 227 barriers differed by 14% of their mean in r²SCAN, 8% in HSE06, 7% in DD-PBE0 and 18% in HISS (root mean squares). On average r²SCAN's were 7% lower, and HISS's 7% higher. The following tests are of the same methods in amorphous In–Ga–Zn oxides, and not in this film. At 34 sites r²SCAN's search was repeated with twice the effort and another seed. Of their 50 lowest barriers, 37 stayed within 0.05 eV. The rest moved by a median of 24%, and three several-fold, mostly as the defect began in another form. At the full cutoff and with opposite finite differences, 12 hops' r²SCAN prefactors moved by 0.08 of a decade (root mean square; 20%), but the harmonic approximation itself wasn't tested. Converged again in cells eight times as large, in r²SCAN at the lower cutoff, 61 barriers moved by 0.10 eV (root mean square; 12% of their mean), and most where the defect rearranges the film widely. Nine more had saddles whose filled level lay over r²SCAN's conduction edge or within 0.3 eV of it, and at least four of those ionised. Even with their electrons kept at the defect, the nine fell by 25% on average (17% in HSE06 at those structures), and two by over 75%.", "lab_check": "Nothing that this method gives for defects in this film has been checked against measurements. Against six measured amorphous oxides with Sn or Mg, HSE06's gaps were on average 31% too narrow, and HISS's and DD-PBE0's 12 and 15% off (root mean squares). What follows is of the same method in oxides of In, Ga and Zn alone. We found no measured barrier or rate that is known to be this defect's, so these values are unchecked. Models of films' anneals and transistors' drift that were built on like calculations have missed their tests against measurements.", "cell": {"atoms": "In54 Sn6 O93", "side_Å": 12.66, "film's_density_g/cm³": 6.94}, "site": "cell 3, site 134 (In4), an O that was chosen at random, apart from its cell's others", "charges": [{"charge": "+1", "start": {"vacant_O_site_in_the_perfect_film": {"its_metals_(and_how_many_O_each_has)": "In at 2.07 Å (5 O), In at 2.10 Å (6 O), In at 2.16 Å (6 O), In at 2.52 Å (7 O)", "Bader_charge_e": -1.3, "electron's_potential_energy_over_the_mean_at_O_eV": 0.24}, "hydrogen_is": "H on metal", "hydrogen": [{"nearest_O_Å": 2.606, "its_metals": "In at 1.94 Å (5 O), In at 1.96 Å (5 O)", "Bader_charge_e": -0.5}]}, "search": "36 relaxations at neighbouring places, 8 NEBs and 10 saddles", "ionising": "It can give electrons to the conduction band, as it becomes a hydroxyl. In r²SCAN the lowest such way found has its top 1.38 eV over the start. That is only an upper bound, and has no rate, since the band lies well over its true edge at this k-point.", "hops": "None with a converged saddle and its electrons trapped all the way was found within about 3 eV, which doesn't show that there is none."}], "note_on_the_runs": "A run of rough relaxations has up to four, with the time of all and the steps of the longest.", "run_times": ["rough r²SCAN relaxations of a search, in our DFT code, 9 runs (153 atoms): 452 to 2,493 s each on 4 vCPUs (AMD EPYC, Intel Xeon).", "rough r²SCAN bands, with their saddles and descents, in our DFT code, 8 runs (153 atoms): 853 to 6,336 s each on 4 vCPUs (AMD EPYC, Intel Xeon).", "r²SCAN saddle search and single point, in our DFT code (153 atoms): 613 s on 8 vCPUs (Intel Xeon)."]}